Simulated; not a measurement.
{"material": "P4/mmm TaRu(101) on P4₂/mnm ZnSb₂O₆(100)", "family": "metals on semiconductors and insulators", "design": {"substrate": "ZnSb2O6", "film": "TaRu", "fit": 1}, "method": "One abrupt interface between two stoichiometric slabs in vacuum, at 0 K, with the film strained to the substrate. Indices are on the axes of each space group's standard setting. Each crystal was relaxed beforehand in r²SCAN+rVV10 in VASP. The learned potential PET-MAD ranked its faces and endings, and with D3 chose the arrangement, and but for magnetic metals and some other magnets set the film's thinning and inner displacements and each slab's far face, which DFT holds as they are. r²SCAN+rVV10 in our DFT code (PAW, 480 eV, dipole correction) relaxed up to 6 Å on each side of the interface, and the same atoms of each slab alone, for up to three pairs of endings. The values are those of the pair with the highest work of separation less the cost of its two cuts, which is the potential's less what the bare slabs gain in DFT. Band edges are those of the unstrained bulk crystals in HSE06, plus any spin–orbit shift from r²SCAN in VASP, lined up by the atoms' potentials in each slab's middle, and followed to the interface along any field there.", "check_against_measurements": {"summary": "The barriers were compared with published measurements on 249 pairs, whatever face was measured and with a pair's two barriers related by its measured gap, and were 0.45 eV off for electrons and 0.53 for holes (root mean square), with the largest misses on wide gaps. Their differences between two substrates under one metal beat predicting none, though for electrons only narrowly without the gaps of over 5 eV, but those between two metals on one substrate didn't: they were 0.44 eV off against 0.38, though 70% of those measured at 0.2 eV or more had the right sign. The works were compared with those of 62 pairs, mostly from liquid drops on ceramics or glass and then raised by 28% (the median by which the solid metals' calculated surface energies exceed their liquids' measured surface tensions), and were 0.76 J/m² too high on average, most of all on nitrides, SiC and diamond, and their differences were worse than predicting none (1.04 against 0.54 J/m²). The dipole is unchecked. Where two metals' barriers were calculated to differ by 0.65 eV or more, the measured difference was typically a third of that, so a ranking of metals is the calculation's, and may not hold in real contacts. The 25 electron barriers that were calculated at 0.6 eV or less, with 1.5 eV or more for holes, were 0.5 eV too low on average. About a fifth of the library was added after this comparison: most of its magnets, ordered alloys and semimetals, every crystal of over 24 atoms, and those with Pr, Nd or a noble gas. Eleven electron barriers with those metals, seven of them Cr's, were then 0.77 eV off, or 0.43 without Cr on BN, which was 2.2 eV too low. Three more were stopped unfinished.", "properties": {"electron barrier": {"bar": "missed, with an error in a change of substrate of 0.63 eV, against a bar of 0.40 and 1.31 for predicting no change", "least_change_taken_as_resolved": "0.65 eV"}, "hole barrier": {"bar": "missed, with an error in a change of substrate of 0.80 eV, against a bar of 0.40 and 1.71 for predicting no change", "least_change_taken_as_resolved": "0.8 eV"}}, "failed": {"a barrier's change between two metals on one substrate": "an error of 0.44 eV, against a bar of 0.40 and 0.38 for predicting no change", "work of separation": "an error in a change of 1.04 J/m², against a bar of 0.45 and 0.54 for predicting no change"}}, "known_limit": "Against measurements of liquid metals on crystals with a gap, this method's works of separation did worse than predicting no change. They are those of ideal, clean faces, and can be many times the measured ones, above all on diamond, SiC and nitrides.", "warnings": ["Nothing tests how far the two crystals would react in time, or whether this interface could be grown. Other faces, endings or oxygen contents can give very different values."], "caution": "Some of these results are doubtful; see the notes after them.", "substrate": {"formula": "ZnSb2O6", "space_group": "P4_2/mnm", "lattice_lengths_A": [4.668, 4.668, 9.299], "face": "(100)", "cells_in_the_ending": 1, "outer_planes_before_relaxing": "O₃, ZnSb₂ at 0.9 Å, O₃ at 1.8 Å, O₃ at 2.3 Å", "on_the_relaxed_bare_face": "each element's outermost atom lies at a depth of 0.0 Å for O, 0.8 Å for Zn and 1.1 Å for Sb", "hse06_gap_eV": 2.81, "r2scan_rvv10_gap_without_spin_orbit_coupling_eV": 1.65, "spin_orbit_coupling_included": true, "bare_ionisation_energy_eV": 9.42, "bare_electron_affinity_eV": 6.61}, "film": {"formula": "TaRu", "space_group": "P4/mmm", "lattice_lengths_A": [3.042, 3.042, 3.378], "face": "(101)", "cells_in_the_ending": 1, "outer_planes_before_relaxing": "TaRu, TaRu at 2.3 Å", "on_the_relaxed_bare_face": "each element's outermost atom lies at a depth of 0.0 Å for Ta and 0.2 Å for Ru", "note": "The lattice lengths are the unstrained crystal's, and the bare levels the strained film's.", "bare_work_function_eV": 4.61}, "fit": "3 cells of TaRu(101) on 1 of ZnSb₂O₆(100), with [10-1] along [010], in 43.4 Å² and 108 atoms; the film is strained by +2.7% and +1.9% in the plane and −2.5% along its normal", "values": {"electron_barrier_eV": -0.6, "hole_barrier_eV": 3.41, "work_of_separation_J_per_m2": 4.54, "shortest_distance_across_A": 2.01, "interface_dipole_eV": -1.4}, "standard_errors": {"electron_barrier_eV": 0.6, "hole_barrier_eV": 0.6, "interface_dipole_eV": 0.6}, "definitions": {"electron_barrier_eV": "The substrate's conduction edge less the Fermi level.", "hole_barrier_eV": "The Fermi level less the substrate's valence edge.", "work_of_separation_J_per_m2": "The energy to part the interface into two relaxed slabs, with the film still strained.", "shortest_distance_across_A": "The shortest distance between an atom of the substrate and one of the film.", "interface_dipole_eV": "How far joining raises the film's levels against the substrate's, from where a common vacuum level puts them.", "standard_errors": "Rough allowances for tied endings, a field in a slab, charge in r²SCAN's bands or a semimetal's gap on the k-mesh. They aren't statistical, and leave out the method's own error."}, "search": ["the learned potential PET-MAD, with D3's dispersion, relaxed 32 placings, and has a work of separation of 4.72 J/m² for this one", "ZnSb₂O₆ ends, before relaxing and in one cell of its face, in O₃, ZnSb₂ at 0.9 Å, O₃ at 1.8 Å, O₃ at 2.3 Å", "TaRu ends, before relaxing and in one cell of its face, in TaRu, TaRu at 2.3 Å"], "other_endings": [], "bonding": "shortest distance across 2.01 Å (Ta–O, the film's atom first); contacts within 1.17 times their covalent radii and 0.7 Å of both atoms' shortest: Ta–O 13.8 per nm² at 2.01–2.04 Å, Ru–O 6.9 per nm² at 2.09 Å", "structure": {"cell_A": [[4.668, 0.0, 0.0], [0.0, 9.299, 0.0], [0.0, 0.0, 44.8]], "symbols": "O O O Zn Sb Sb O O O O O O Zn Sb Sb O O O O O O Zn Sb Sb O O O O O O Zn Sb Sb O O O O O O Zn Sb Sb O O O O O O Zn Sb Sb O O O O O O Zn Sb Sb O O O O O O Zn Sb Sb O O O Ta Ru Ta Ru Ta Ru Ta Ru Ta Ru Ta Ru Ta Ru Ta Ru Ta Ru Ta Ru Ta Ru Ta Ru Ta Ru Ta Ru Ta Ru Ta Ru Ta Ru Ta Ru", "substrate_atoms": 72, "positions_from_the_learned_potential_A": [[2.95, 6.35, 6.78], [2.94, 2.95, 6.78], [3.11, 0.0, 6.94], [2.57, 4.65, 7.62], [2.39, 1.57, 7.93], [2.39, 7.73, 7.93], [1.29, 9.3, 8.65], [1.24, 3.0, 8.73], [1.24, 6.3, 8.72], [3.66, 7.72, 9.4], [3.67, 1.58, 9.4], [3.71, 4.65, 9.35], [0.03, 0.0, 10.28], [4.65, 6.2, 10.23], [4.65, 3.1, 10.23], [0.89, 4.65, 11.1], [0.94, 1.61, 11.15], [0.95, 7.69, 11.15], [3.27, 6.25, 11.67], [3.27, 3.05, 11.66], [3.23, 0.0, 11.71], [2.33, 4.65, 12.58], [2.33, 1.56, 12.58], [2.33, 7.74, 12.58], [1.45, 0.0, 13.47], [1.4, 3.04, 13.51], [1.4, 6.26, 13.51], [3.74, 7.69, 13.99], [3.74, 1.61, 13.99], [3.78, 4.65, 14.03], [0.0, 0.0, 14.92], [0.0, 6.21, 14.92], [0.0, 3.09, 14.92], [0.88, 4.65, 15.8], [0.93, 1.61, 15.85], [0.93, 7.69, 15.85], [3.26, 6.26, 16.32], [3.26, 3.04, 16.32], [3.22, 0.0, 16.37], [2.33, 4.65, 17.25], [2.33, 1.56, 17.25], [2.33, 7.74, 17.25], [1.45, 0.0, 18.13], [1.4, 3.04, 18.18], [1.4, 6.26, 18.18], [3.74, 7.69, 18.65], [3.74, 1.61, 18.65], [3.78, 4.65, 18.7], [0.0, 0.0, 19.58], [0.0, 6.21, 19.58], [0.0, 3.09, 19.58], [0.86, 4.65, 20.52], [0.9, 1.6, 20.57], [0.9, 7.7, 20.57], [3.29, 6.27, 21.06], [3.29, 3.03, 21.06], [3.22, 0.0, 21.05], [2.36, 4.65, 21.86], [2.32, 1.54, 21.92], [2.32, 7.76, 21.92], [1.45, 0.0, 22.89], [1.48, 3.04, 22.93], [1.48, 6.27, 22.93], [3.73, 7.76, 23.39], [3.73, 1.54, 23.39], [3.85, 4.65, 23.4], [4.53, 0.0, 24.41], [0.0, 6.26, 24.23], [0.0, 3.04, 24.23], [2.19, 4.65, 25.87], [2.2, 1.58, 25.86], [2.19, 7.72, 25.86], [3.6, 0.0, 38.02], [1.29, 1.55, 37.85], [1.27, 9.3, 35.86], [3.61, 1.55, 35.81], [3.55, 9.3, 33.61], [1.21, 1.55, 33.61], [1.23, 9.29, 31.43], [3.56, 1.54, 31.41], [3.64, 9.3, 29.16], [1.3, 1.55, 29.22], [1.36, 0.0, 26.78], [3.83, 1.53, 27.2], [3.6, 3.1, 38.02], [1.29, 4.65, 37.85], [1.27, 3.1, 35.86], [3.61, 4.65, 35.81], [3.55, 3.1, 33.61], [1.21, 4.65, 33.61], [1.23, 3.09, 31.43], [3.56, 4.65, 31.41], [3.63, 3.09, 29.18], [1.3, 4.65, 29.23], [1.33, 3.11, 26.89], [3.81, 4.65, 27.25], [3.6, 6.2, 38.02], [1.29, 7.75, 37.85], [1.27, 6.2, 35.86], [3.61, 7.75, 35.81], [3.55, 6.2, 33.61], [1.21, 7.75, 33.61], [1.23, 6.2, 31.43], [3.56, 7.75, 31.41], [3.63, 6.21, 29.18], [1.31, 7.75, 29.22], [1.33, 6.19, 26.89], [3.83, 7.77, 27.2]], "relaxed_positions_A": [[2.95, 6.35, 6.78], [2.94, 2.95, 6.78], [3.11, 0.0, 6.94], [2.57, 4.65, 7.62], [2.39, 1.57, 7.93], [2.39, 7.73, 7.93], [1.29, 9.3, 8.65], [1.24, 3.0, 8.73], [1.24, 6.3, 8.72], [3.66, 7.72, 9.4], [3.67, 1.58, 9.4], [3.71, 4.65, 9.35], [0.03, 0.0, 10.28], [4.65, 6.2, 10.23], [4.65, 3.1, 10.23], [0.89, 4.65, 11.1], [0.94, 1.61, 11.15], [0.95, 7.69, 11.15], [3.27, 6.25, 11.67], [3.27, 3.05, 11.66], [3.23, 0.0, 11.71], [2.33, 4.65, 12.58], [2.33, 1.56, 12.58], [2.33, 7.74, 12.58], [1.45, 0.0, 13.47], [1.4, 3.04, 13.51], [1.4, 6.26, 13.51], [3.74, 7.69, 13.99], [3.74, 1.61, 13.99], [3.78, 4.65, 14.03], [0.0, 0.0, 14.92], [0.0, 6.21, 14.92], [0.0, 3.09, 14.92], [0.88, 4.65, 15.8], [0.93, 1.61, 15.85], [0.93, 7.69, 15.85], [3.26, 6.26, 16.32], [3.26, 3.04, 16.32], [3.22, 0.0, 16.37], [2.33, 4.65, 17.25], [2.33, 1.56, 17.25], [2.33, 7.74, 17.25], [1.45, 0.0, 18.13], [1.4, 3.04, 18.18], [1.4, 6.26, 18.18], [3.74, 7.69, 18.65], [3.74, 1.61, 18.65], [3.78, 4.65, 18.7], [0.0, 0.0, 19.58], [0.0, 6.21, 19.58], [0.0, 3.09, 19.58], [0.88, 4.65, 20.49], [0.93, 1.61, 20.53], [0.93, 7.69, 20.53], [3.29, 6.26, 21.04], [3.29, 3.04, 21.04], [3.22, -0.0, 21.05], [2.37, 4.65, 21.89], [2.32, 1.54, 21.92], [2.32, 7.75, 21.92], [1.44, 0.0, 22.86], [1.45, 3.04, 22.89], [1.45, 6.26, 22.89], [3.71, 7.74, 23.4], [3.71, 1.56, 23.4], [3.84, 4.65, 23.44], [4.53, 0.0, 24.41], [0.01, 6.27, 24.27], [0.01, 3.03, 24.27], [2.19, 4.65, 25.92], [2.17, 1.58, 25.89], [2.17, 7.72, 25.89], [3.2, 0.0, 38.08], [0.88, 1.55, 37.91], [0.86, 9.3, 35.92], [3.21, 1.55, 35.87], [3.14, 9.3, 33.67], [0.81, 1.55, 33.67], [1.21, 9.3, 31.5], [3.6, 1.54, 31.38], [3.59, 9.3, 29.2], [1.26, 1.54, 29.24], [1.32, 0.0, 26.79], [3.77, 1.54, 27.23], [3.2, 3.1, 38.08], [0.88, 4.65, 37.91], [0.86, 3.1, 35.92], [3.21, 4.65, 35.87], [3.14, 3.1, 33.67], [0.81, 4.65, 33.67], [1.21, 3.09, 31.49], [3.59, 4.65, 31.38], [3.6, 3.09, 29.23], [1.28, 4.65, 29.25], [1.31, 3.11, 26.93], [3.79, 4.65, 27.27], [3.2, 6.2, 38.08], [0.88, 7.75, 37.91], [0.86, 6.2, 35.92], [3.21, 7.75, 35.87], [3.14, 6.2, 33.67], [0.81, 7.75, 33.67], [1.21, 6.2, 31.49], [3.6, 7.76, 31.38], [3.6, 6.21, 29.23], [1.26, 7.76, 29.24], [1.31, 6.19, 26.93], [3.77, 7.76, 27.23]], "largest_force_eV_per_A": 0.063}, "notes_on_the_results": {"warnings": ["The Fermi level has reached r²SCAN's own conduction band, whose carriers hold it back, so the barriers are less sure. The edges are read just behind the relaxed atoms.", "A negative barrier's size isn't reliable, since the edges were corrected after the charge had settled, and the k-mesh misses the band's extremum. It means that there is little or no barrier, and that the other is about the gap.", "The joined cell has rearranged, moving an atom of O in ZnSb₂O₆ by 1.5 Å and an atom of Ru in TaRu by 1.4 Å, and another search could end elsewhere.", "The crystals have begun to react or mix, and the values include that. These atoms have lost at least half of their shortest bonds to their own crystal, and are bonded to the other: 3 O of ZnSb₂O₆ (from Sb to Ta)."]}, "run_times": ["structure search with the learned potential PET-MAD and D3 (108 atoms): 334 s on 16 vCPUs (AMD EPYC).", "r²SCAN+rVV10 potentials and edges of a bulk crystal in our DFT code (18 atoms): 7 s on 16 vCPUs (AMD EPYC).", "HSE06 band edges of a bulk crystal in our DFT code (18 atoms): 8 s on 16 vCPUs (AMD EPYC).", "r²SCAN+rVV10 relaxation of a slab in our DFT code, 3 runs (36 to 108 atoms): 47 to 539 s each on 16 vCPUs (AMD EPYC).", "r²SCAN+rVV10 single point of a slab in our DFT code, 3 runs (36 to 108 atoms): 53 to 425 s each on 16 vCPUs (AMD EPYC, Intel Xeon)."]}